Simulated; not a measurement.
{"material": "amorphous As₁₇Si₅Se₇₈", "family": "chalcogenide glasses", "design": {"Ge": 0, "As": 17, "Sb": 0, "Si": 5, "Ga": 0, "chalcogens": {"Se": 100}}, "nominal_atomic_percent": {"As": 17, "Si": 5, "Se": 78.0}, "method": "One small cell of this glass, which a learned potential quenched from the melt. r²SCAN-D3 in the DFT code relaxed the atoms without spin, in a cell whose volume the potential had set, and HSE06 was run on the result. A gap lies between a cell's highest filled and lowest empty levels at Γ. The gap without tail states leaves about four orbitals per hundred atoms out of each band. The formation energy is from the elements' crystals, with no correction. The quench is many orders of magnitude faster than any real melt's, and the glass has no hydrogen or pores, so a deposited film may be denser or lighter. This composition may crystallise or unmix when it is really melted. In tests r²SCAN-D3 lowered the potential's resting cells by 20 to 75 meV/atom, so the potential's structures are approximate.", "check_against_measurements": "None of these values has been checked against measurements.", "atoms_in_the_cell": {"As": 14, "Se": 63, "Si": 4}, "shows_crystalline_order": false, "formation_energy_ev_per_atom": -0.038, "r2scan_gap_ev": 0.883, "r2scan_gap_without_tail_states_ev": 1.69, "hse06_gap_ev": 1.296, "hse06_gap_without_tail_states_ev": 2.269, "relaxation": {"converged": true, "steps": 27, "energy_change_ev": -3.921, "largest_force_left_ev_per_angstrom": 0.042}, "structure_from_the_learned_potential": {"cubic_cell_side_angstrom": 13.623, "positions_angstrom": {"As": [[4.561, 10.288, 8.968], [4.898, 12.37, 3.014], [9.42, 1.561, 8.086], [11.042, 9.17, 8.9], [7.101, 5.785, 7.336], [0.049, 4.524, 5.269], [7.492, 2.698, 5.234], [4.475, 8.717, 3.12], [5.686, 3.921, 8.129], [0.872, 3.605, 12.694], [0.032, 11.524, 0.287], [13.236, 11.881, 8.825], [2.217, 2.062, 8.644], [10.505, 12.798, 4.183]], "Se": [[6.699, 9.194, 3.964], [4.942, 9.31, 0.821], [12.982, 10.283, 3.848], [6.889, 0.943, 11.054], [0.032, 1.783, 9.658], [9.304, 4.529, 10.066], [7.302, 3.98, 1.802], [5.68, 8.812, 10.522], [4.545, 1.143, 3.281], [1.113, 5.278, 10.934], [10.184, 11.065, 2.525], [11.378, 1.318, 6.678], [1.391, 9.888, 5.03], [9.624, 8.309, 0.639], [1.138, 12.697, 7.121], [8.814, 4.283, 6.543], [7.763, 10.633, 7.133], [9.514, 6.734, 3.98], [1.048, 10.046, 9.49], [11.632, 5.757, 12.513], [8.336, 11.881, 1.312], [11.263, 5.85, 10.167], [1.194, 7.763, 5.972], [2.223, 4.034, 4.292], [6.501, 11.744, 8.789], [11.026, 7.38, 2.32], [1.221, 12.899, 12.296], [12.905, 12.628, 4.01], [11.845, 10.72, 7.266], [12.071, 3.394, 12.776], [13.15, 8.284, 9.744], [7.763, 6.224, 9.636], [13.36, 6.774, 4.419], [8.132, 0.52, 1.903], [9.8, 13.178, 9.44], [6.642, 6.227, 1.504], [2.867, 13.361, 8.534], [11.843, 0.187, 12.36], [12.505, 2.953, 7.962], [3.444, 12.083, 12.443], [1.288, 1.489, 1.65], [10.258, 1.104, 2.735], [4.742, 6.306, 2.862], [7.761, 0.699, 6.581], [3.786, 5.392, 8.393], [3.603, 1.779, 1.238], [8.337, 3.504, 13.373], [3.766, 7.85, 11.428], [10.728, 7.308, 7.382], [11.236, 8.596, 12.634], [1.214, 9.435, 13.612], [6.376, 2.914, 12.142], [11.712, 11.398, 12.452], [5.216, 3.249, 5.882], [9.685, 8.459, 5.594], [3.561, 2.403, 10.639], [4.667, 8.789, 7.048], [4.616, 5.7, 12.036], [12.45, 3.502, 3.441], [4.736, 12.166, 5.42], [2.61, 11.78, 2.476], [1.154, 5.189, 0.88], [9.448, 0.626, 11.492]], "Si": [[3.093, 10.619, 0.569], [5.914, 10.245, 5.81], [3.265, 4.664, 10.501], [0.897, 3.588, 2.487]]}}, "structure_relaxed_by_dft": {"cubic_cell_side_angstrom": 13.623, "positions_angstrom": {"As": [[4.224, 10.082, 8.57], [5.312, 12.47, 2.604], [9.168, 1.463, 8.43], [10.899, 9.3, 8.773], [6.844, 5.691, 7.181], [0.488, 4.678, 5.277], [7.286, 2.439, 5.296], [4.631, 8.458, 2.764], [5.546, 3.828, 8.115], [0.776, 3.567, 12.647], [0.316, 11.473, 0.181], [0.041, 11.698, 8.878], [1.865, 1.96, 8.94], [10.718, 13.114, 4.817]], "Se": [[6.78, 9.163, 3.713], [5.276, 9.18, 0.532], [13.111, 10.57, 3.388], [6.634, 0.463, 12.191], [13.512, 1.299, 10.157], [9.356, 4.594, 9.782], [8.019, 4.27, 1.555], [5.482, 8.685, 10.061], [4.929, 1.282, 2.71], [0.931, 5.128, 10.765], [9.293, 11.464, 3.826], [11.282, 1.679, 7.27], [1.44, 9.919, 4.598], [9.384, 8.804, 1.111], [1.438, 12.544, 7.103], [8.564, 4.218, 6.372], [7.585, 10.519, 7.06], [9.679, 6.517, 4.034], [1.07, 9.513, 9.159], [11.229, 5.621, 12.885], [9.288, 12.2, 1.587], [11.043, 6.026, 10.556], [0.469, 8.347, 6.019], [2.571, 4.251, 4.083], [5.976, 11.712, 8.307], [11.012, 7.649, 2.496], [1.691, 12.833, 12.284], [12.76, 12.864, 3.496], [11.871, 11.016, 7.391], [11.988, 3.412, 12.89], [12.774, 8.763, 10.253], [7.582, 6.13, 9.483], [13.447, 6.779, 4.373], [8.413, 0.665, 2.106], [9.387, 12.998, 9.636], [7.037, 6.371, 1.286], [3.001, 13.508, 8.546], [11.832, 13.528, 13.231], [12.255, 2.918, 8.994], [3.686, 11.618, 11.964], [1.407, 1.52, 1.659], [10.18, 1.463, 3.448], [5.003, 6.123, 2.503], [7.89, 0.504, 6.661], [3.57, 5.214, 8.266], [3.633, 1.751, 0.859], [8.333, 3.796, 12.879], [3.603, 7.744, 11.202], [11.079, 7.314, 7.423], [10.554, 9.194, 12.849], [1.459, 9.293, 0.074], [6.454, 2.836, 11.909], [12.022, 11.472, 12.259], [5.038, 2.863, 5.972], [9.272, 7.832, 5.921], [3.455, 2.372, 10.722], [4.344, 8.969, 6.42], [4.463, 5.702, 11.95], [12.783, 3.619, 3.555], [5.118, 12.424, 5.003], [3.051, 11.724, 2.15], [1.313, 5.183, 0.735], [8.923, 0.158, 11.82]], "Si": [[3.405, 10.439, 0.288], [5.932, 10.315, 5.477], [3.136, 4.624, 10.427], [1.154, 3.662, 2.411]]}}, "run_times": ["a learned potential's quench at 0.5 K/ps in LAMMPS, 4 melts to a run, 4 runs (400 atoms): 7,830 to 7,928 s each on 4 vCPUs (AMD EPYC).", "a learned potential's quench of 6 small cells in LAMMPS (81 atoms): 336 s on 4 vCPUs (AMD EPYC).", "r²SCAN-D3 relaxation, 6 runs (81 to 82 atoms): 315 to 538 s each on 16 vCPUs (AMD EPYC).", "r²SCAN-D3 single point, 6 runs (81 to 82 atoms): 12 to 19 s each on 16 vCPUs (AMD EPYC).", "HSE06 single point, 6 runs (81 to 82 atoms): 38 to 55 s each on 16 vCPUs (AMD EPYC, Intel Xeon)."]}